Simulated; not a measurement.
{"series": "Pairs of a vacancy of N with a defect on a site of N in wurtzite AlN, at the charge +2", "what_changes": "the partner", "about": "These values are gathered from the members' own records, and the series may have further members that aren't given here. A pair of members is compared in the methods that have both. The methods disagree on it if two put it in opposite orders, each by more than any stated margin, and it's otherwise too close to tell if one is within that margin. Signs are counted likewise. A percentage is null where the mean size is within the margin. Agreement between methods doesn't show that they're right.", "quantities": [{"quantity": "the relaxation volume with the Fermi level tied to the conduction band's edge, in Å³", "methods_and_checks": ["Plane-wave PAW DFT, from supercells' stresses, with each method on its own lattice. Against measurements, and as a share of their mean size, HSE06 missed the volumes of 12 dopants in Si, Ge, GaAs and diamond by 20% on average, the pressure shifts of 16 levels in Si, Ge, GaAs and InP by 19%, and the traceless dipoles of 6 defects in Si and diamond by 26%, with every clear sign right. Most of those levels' shifts are largely the band's own. No other host was checked, and so no oxide or nitride."], "members": [{"member": "C on a site of N", "HSE06": 25.6, "DD-r²SCAN": 25.5, "r²SCAN": 25.3}, {"member": "O on a site of N", "note": "In the search this pair lay above its separated parts at every Fermi level, so it isn't bound, and would last only while they can't move.", "HSE06": 13.3, "DD-r²SCAN": 13.3, "r²SCAN": 13.1}], "agreement": {"margin": 0.7, "all methods": {"on_each_member's_sign": {"agree": 2, "disagree": 0}, "on_each_pair's_order": {"agree": 1, "disagree": 0}}, "DD-r²SCAN against HSE06": {"on_each_member's_sign": {"agree": 2, "disagree": 0}, "on_each_pair's_order": {"agree": 1, "disagree": 0}, "mean_difference": -0.05, "mean_absolute_difference_as_percent_of_the_mean_size": 0.3, "mean_absolute_difference_in_changes_between_members_as_percent_of_their_mean_size": 0.8}, "r²SCAN against HSE06": {"on_each_member's_sign": {"agree": 2, "disagree": 0}, "on_each_pair's_order": {"agree": 1, "disagree": 0}, "mean_difference": -0.25, "mean_absolute_difference_as_percent_of_the_mean_size": 1.3, "mean_absolute_difference_in_changes_between_members_as_percent_of_their_mean_size": 0.8}}}]}